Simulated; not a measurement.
{"property": "binding of a point defect to a dislocation", "host": "W", "host_structure": "bcc", "dislocation": "1/2⟨111⟩ screw dislocation", "burgers_vector": "1/2⟨111⟩, 2.73 Å long", "line": "⟨111⟩", "defect": "Hf in place of W", "series": ["Substitutes for W, and its vacancy, at the 1/2⟨111⟩ screw dislocation in W, by defect", "Hf in place of W at the dislocations of W, by dislocation", "Substitutional Hf at the 1/2⟨111⟩ screw dislocation in bcc elements, by host"], "definition": "The defect's energy in the perfect crystal less that at its best place found at the core, each over the same cell without it, so that a positive value means attraction. The defect is defined by the atoms added and removed, and may take any shape.", "cell": "A periodic cell of 693 atoms, 8.2 Å long along the line, has two straight dislocations of opposite sign. Each lies 24 Å from the nearest other, and the cell was strained to cancel its mean normal stresses across the line, which leaves shear stresses of up to 0.2 GPa. One dislocation takes the defect.", "method": "Plane-wave PAW DFT in our DFT code, at 0 K, with no vibrations or spin–orbit coupling. Every run has a cutoff of 330 eV (the middle of its fade, and below the program's default for many elements), with our DFT code's larger frozen core for W, and Gaussian smearing of 0.25 eV. PBEsol relaxed the structures, at its own lattice. The values in r²SCAN and RPBE are single points on those, scaled to each one's own volume. Each supercell's energy follows our DFT code's search for lower electronic states, magnetic ones included. The reference is a perfect supercell of 216 atoms with the same length along the line. Forces are under 0.02 eV/Å, with the atoms over 11 Å across the line from the defect held, on a 1×1×2 k-mesh that is shifted by a quarter step. Half-shifted meshes of 2×2×8 and 3×3×8 in the two cells, run from the same moments with no new search, change PBEsol's binding by +0.05 eV, which is added to each method's value. They also decide between places within 0.08 eV.", "search": "At the core the learned potential PET-MAD made 22 relaxations, from unlike sites and from random leaps. DFT relaxed 4 structures: the lowest of those and some sites picked for their strain or bonding. The perfect crystal was searched likewise, with 1 in DFT.", "known_errors": "This kind of calculation narrowly missed its check against measurements. r²SCAN gave 9 of 13 bindings within a factor of 1.5 (median error 18%), while H in Al, N in Fe, O in Ta and Ag in Al were 36 to 70% too weak. Differences between like cases had 13 of 16 signs right, but a median error of 53%, where 50% was allowed. That covers only the hosts Al, Fe, Ni, Cu, Ag, Ta and W. In a test with embedded-atom potentials, this cell bound a vacancy 0% more strongly in W and 6% more strongly in Fe than a cell over twice as wide. In 5 DFT repeats, a line at least half as long again changed the binding by 0.015 eV (3%) on average. In 11 random cases, a search twice as wide and from another seed changed none by over 0.03 eV (3%). On nine bindings in Al, Cu, Mo and W, eight of them in smaller cells, r²SCAN in VASP differed by 0.012 eV (2%) on average, and by at most 0.035 eV (9%). On 27 in Al, Nb and Ta it differed by 0.029 eV (4%) on average, and most for Fe, whose moments differed too: by 0.12 eV (14%) in Ta, and by 0.23 eV in Nb, where our DFT code found no binding. In 58 tests of r²SCAN, PBEsol and RPBE on small cells, these settings gave forces within 0.5% of those at 600 eV with the default cores.", "binding_energy_eV": {"PBEsol": 0.08, "RPBE": 0.1}, "by_place": {"about": "PBEsol's binding at each unlike place that it relaxed, on the relaxations' mesh, plus the finer meshes' change of the best place's binding. So the other rows can be 0.1 eV off.", "columns": ["x from the core's middle (Å)", "y", "the clean site's volume (% over the crystal's)", "nearest atoms", "binding (eV)"], "rows": [[0.0, 1.4, 3.4, "12 W at 2.72–3.20 Å", 0.08], [2.6, 1.4, 1.4, "12 W at 2.72–3.23 Å", 0.09], [-12.9, -12.0, 0.1, "14 W at 2.77–3.17 Å", 0.05, "between the dislocations"], [-14.2, -9.7, 0.1, "14 W at 2.76–3.18 Å", 0.05]]}, "structures_in_PBEsol": {"about": "Of the main states. Atoms are given in Å from the guest, with z along the line, and at the core y normal to {110}. The crystal's nearest neighbours are 2.73 Å apart. A Löwdin charge depends on its basis, and suits only a comparison of the two places.", "clean_core": {"atoms_unlike_the_crystal's_by_common_neighbour_analysis_in_2.73_ang_of_line": {"other": 3}}, "at_the_core": {"ang_from_the_core's_middle": 1.5, "clean_site's_Voronoi_volume_percent_over_the_crystal's": 3.4, "nearest_atoms": "12 W at 2.72–3.20 Å", "ang_off_its_site": 0.02, "host_atoms_that_moved_over_0.3_bonds": 0, "moment_added_to_the_cell_muB": 0.0, "atoms": ["Hf 0.00 0.00 0.00", "W -2.68 0.01 -0.45", "W 2.69 0.01 0.45", "W 0.02 0.02 -2.80", "W -0.02 0.02 2.80", "W -1.34 -2.30 -0.92", "W 1.34 -2.30 0.92", "W 1.32 2.27 -1.08", "W -1.32 2.27 1.08", "W -1.30 2.26 -1.66", "W 1.30 2.26 1.67", "W 1.32 -2.28 -1.81", "W -1.32 -2.28 1.82", "W 2.63 0.01 -2.28", "W -2.63 0.01 2.29"]}, "in_the_perfect_crystal": {"nearest_atoms": "14 W at 2.77–3.16 Å", "ang_off_its_site": 0.0, "host_atoms_that_moved_over_0.3_bonds": 0, "moment_added_to_the_cell_muB": 0.0, "atoms": ["Hf 0.00 0.00 0.00", "W 0.00 0.00 -2.77", "W 0.00 0.00 2.77", "W -2.61 0.00 -0.92", "W 2.61 0.00 0.92", "W 1.31 -2.26 -0.92", "W -1.31 2.26 0.92", "W -1.31 -2.26 0.92", "W 1.31 2.26 -0.92", "W 1.29 2.24 1.83", "W -1.29 -2.24 -1.83", "W -2.58 0.00 1.83", "W 2.58 0.00 -1.83", "W -1.29 2.24 -1.83", "W 1.29 -2.24 1.83"]}}, "run_times": ["PBEsol relaxation of the host alone in the dipole's cell, with a search for lower electronic states, in our DFT code (693 atoms): 180 s on one H200.", "a search of a defect's sites and shapes, with the learned potential PET-MAD, 2 runs (216 to 693 atoms): 57 to 62 s each on 16 vCPUs (AMD EPYC).", "PBEsol relaxation of the defect in the dipole's cell, with a search for lower electronic states, in our DFT code, 4 runs (693 atoms): 168 to 174 s each on one H100.", "PBEsol single point of the host alone in the dipole's cell, on a finer mesh, in our DFT code (693 atoms): 131 s on one H100.", "PBEsol single point of the defect in the dipole's cell, on a finer mesh, in our DFT code, 3 runs (693 atoms): 203 to 216 s each on one H100.", "r²SCAN single point of the defect in the dipole's cell, with a search for lower electronic states, in our DFT code (693 atoms): 254 s on one H100.", "r²SCAN single point of the host alone in the dipole's cell, with a search for lower electronic states, in our DFT code (693 atoms): 254 s on one H200.", "RPBE single point of the defect in the dipole's cell, with a search for lower electronic states, in our DFT code (693 atoms): 145 s on one H100.", "RPBE single point of the host alone in the dipole's cell, with a search for lower electronic states, in our DFT code (693 atoms): 140 s on one H200.", "PBEsol relaxation of the host alone in the perfect supercell, with a search for lower electronic states, in our DFT code (216 atoms): 1,036 s on 8 vCPUs (AMD EPYC).", "PBEsol relaxation of the defect in the perfect supercell, with a search for lower electronic states, in our DFT code (216 atoms): 23 s on one H100.", "PBEsol single point of the host alone in the perfect supercell, on a finer mesh, in our DFT code (216 atoms): 25 s on one H200.", "PBEsol single point of the defect in the perfect supercell, on a finer mesh, in our DFT code (216 atoms): 24 s on one H100.", "r²SCAN single point of the defect in the perfect supercell, with a search for lower electronic states, in our DFT code (216 atoms): 28 s on one H100.", "r²SCAN single point of the host alone in the perfect supercell, with a search for lower electronic states, in our DFT code (216 atoms): 1,299 s on 8 vCPUs (AMD EPYC).", "RPBE single point of the defect in the perfect supercell, with a search for lower electronic states, in our DFT code (216 atoms): 19 s on one H100.", "RPBE single point of the host alone in the perfect supercell, with a search for lower electronic states, in our DFT code (216 atoms): 767 s on 8 vCPUs (AMD EPYC)."]}